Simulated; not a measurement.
{"what": "One Ar atom of 50 eV hits bare TiN(100), at 75° from the normal, as an ion from a plasma would", "aimed_at": "point 2 of an evenly scattered sequence, travelling at 36° from the x axis", "series": "Other records change one of the energy, the projectile, the angle, the aim and the surface.", "method": "Born–Oppenheimer dynamics on r²SCAN forces from plane-wave PAW DFT in VASP, at a cutoff of 400 eV, with the PAW files Ti_sv_GW, N_GW_new and Ar_GW, the Γ point, Gaussian smearing of 0.2 eV and no dipole correction. Our script moved the atoms by velocity Verlet, with a varying time step. The slab was relaxed in r²SCAN, to forces of 0.03 eV/Å, and starts at rest, with no thermal or zero-point motion. The Ar arrives as a neutral atom with 50 eV far from the surface, and stands for an ion that has been neutralised on its way in. The atoms at the slab's back are on weak springs, with friction and a mass of at least 16 daltons, so that they take up the shock as a deep solid would. Atoms over 5.3 Å to the side of the first contact have a weaker friction, which takes up what would have spread sideways, unless the projectile has touched them or they're off their sites. Spin-polarised states are tried as atoms come loose, but only for H and for those with two or more unpaired electrons when free, and not always for fast ones, which can be taken out from 1 Å beyond a bond's length. If a trial's state is lower, and the atom or group that gains the moment is loose, that gets the difference back as motion, having been pulled back by too high a state. Otherwise the difference is lost. Whatever comes clear of the slab is taken out of the cell, and its energy is corrected for the rest of its way by calculating it and the slab apart. The run ends 60 fs after the last atom had 1 eV or was on its way out, or at a limit of time or steps. It goes on for up to 510 fs after the hardest collision while a halogen, or a projectile heavier than He, is driven in and most of the energy is potential, since it may then rebound. If a bond has changed, an atom other than H is over 2 Å from its place, or the slab has gained or lost an atom, it's then relaxed with its back held, which is a sudden quench.", "surface": "The slab was cut from the bulk crystal, with 4 atomic layers. The lowest 2 are held at the bulk's places. For this impact it was repeated sideways, to 2.5 times the area and thickened by 2.1 Å of its crystal. The cell is Ti₁₀₀N₁₀₀, over 178 Å², and 8.5 Å thick. Here only 40 atoms count as its back, and the rest are free.", "known_errors": "This is one trajectory, and no yield or mean. The first collision changes smoothly with the aim and the energy, but what leaves and what damage stays can change wholly with a shift of a few tenths of an Å, as a real surface's vibrations would bring. The surface is undamaged, where one under a plasma is soon disordered. The electrons stay in their ground state, so an ion's neutralisation energy and any heating of the electrons are left out. The usual cells' sizes and frictions were tested with the learned potential NEP89 and a ZBL repulsion, on 780 impacts of Ar at 25 to 75 eV on 13 surfaces, against cells of about 800 to 1,500 atoms, which for the amorphous ones were wider but no deeper. The projectile's fate was the same in 97%, and the energy that it kept differed by a mean 0.4% of the impact's. Where either cell lost an atom off its top, both lost as many in about 70%. The counts of broken bonds differed by 28% of their mean. This sort of impact hasn't been checked against measurements.", "depths": "Depths count down from the host's top, which is the highest atom of its own elements in the slab at rest, outside any loose molecule, and are negative above that. Bonds are judged by distance.", "first_atoms_near_the_line_of_flight_in_r²SCAN": [{"atom": "N", "depth_Å": 0.0, "off_the_line_by_Å": 1.24, "bonded_to": "5 Ti", "its_shortest_bond_Å": 2.12, "Bader_charge_e": -1.77}, {"atom": "Ti", "depth_Å": 0.18, "off_the_line_by_Å": 1.97, "bonded_to": "5 N", "its_shortest_bond_Å": 1.99, "Bader_charge_e": 1.83}, {"atom": "Ti", "depth_Å": 0.18, "off_the_line_by_Å": 1.62, "bonded_to": "5 N", "its_shortest_bond_Å": 1.99, "Bader_charge_e": 1.83}, {"atom": "N", "depth_Å": 0.0, "off_the_line_by_Å": 0.62, "bonded_to": "5 Ti", "its_shortest_bond_Å": 2.12, "Bader_charge_e": -1.77}], "outcome_in_r²SCAN": "The Ar is reflected, and keeps 43.74 eV (87.5% of its energy). Nothing else leaves within 214 fs. No bond is left broken or new.", "the_trajectory_in_r²SCAN": {"fs": 214, "steps": 202, "the_projectile's_greatest_depth_Å": -1.74, "its_closest_approaches_Å": {"N": 1.91, "Ti": 2.35}, "what_came_clear": [{"what": "Ar", "through": "the top", "clear_after_fs": 154, "kinetic_energy_far_away_eV": 43.74, "degrees_from_the_normal": 75, "turned_by_degrees": 30, "cost_of_the_rest_of_its_way_when_taken_out_eV": 0.02}], "greatest_kinetic_energy_of_one_of_the_slab's_atoms_eV": {"Ti": {"in_the_trajectory": 0.8, "from_a_head-on_collision_of_two_free_atoms": 49.59}, "N": {"in_the_trajectory": 2.16, "from_a_head-on_collision_of_two_free_atoms": 38.44}}, "where_the_energy_is_at_the_end_eV": {"the_motion_of_all_that_left": 43.74, "the_motion_of_all_that_stayed": 2.31, "potential_energy": 2.34, "taken_up_by_friction": 1.58, "lost_by_the_total's_error": 0.04}, "some_steps": {"columns": ["fs", "the projectile's depth, Å", "its kinetic energy, eV", "its nearest atom, Å", "the slab's kinetic energy, eV", "the potential energy, eV"], "rows": [[0.8, -4.14, 50.02, "Ti 4.33", 0.0, -0.02], [5.0, -3.97, 50.01, "Ti 4.19", 0.0, -0.03], [9.2, -3.8, 50.01, "N 4.08", 0.0, -0.04], [13.4, -3.63, 49.97, "N 3.92", 0.0, -0.04], [17.6, -3.47, 49.96, "Ti 3.69", 0.0, -0.04], [21.8, -3.3, 49.96, "Ti 3.48", 0.0, -0.05], [25.9, -3.13, 49.93, "Ti 3.38", 0.0, -0.04], [30.1, -2.96, 49.87, "N 3.14", 0.0, 0.02], [59.6, -1.91, 47.74, "Ti 2.39", 0.49, 1.67], [70.0, -1.75, 43.8, "N 1.91", 1.12, 5.05], [86.0, -1.91, 43.11, "N 2.19", 1.99, 4.83], [121.9, -3.11, 43.78, "Ti 3.41", 2.53, 3.13], [153.2, -4.28, 43.76, "N 4.56", 2.77, 2.56], [194.8, null, null, null, 2.18, 2.67]]}}, "the_hardest_collision": {"about": "The step with the greatest force on the projectile, before anything had left. Its potential energy counts from the slab at rest and the projectile far away, and is a single point in each method on r²SCAN's structures. ", "fs": 70.0, "depth_Å": -1.75, "nearest_atom": "N", "distance_Å": 1.91, "r²SCAN_force_eV_per_Å": 11.8, "the_projectile's_kinetic_energy_eV": 43.8, "potential_energy_eV": {"r²SCAN": 5.03, "r²SCAN+rVV10": 4.85, "PBEsol": 4.59, "RPBE": 5.5}, "the_methods'_spread": "0.91 eV, which is 2% of the impact's energy"}, "starting_structure": {"about": "36 atoms at and beneath the first contact, relaxed in r²SCAN. All places are in Cartesian Å, with x and y from the aim, and z from the host's top. The line of flight crosses x = y = 0 at z = 1.98.", "cell": [[12.673, 4.224, 0.0], [-4.224, 12.673, 0.0], [0.0, 0.0, 22.5]], "atoms": ["N -2.07 -2.74 0.00", "N -4.18 -0.63 0.00", "N 0.04 -0.63 0.00", "N -2.07 1.49 0.00", "N -4.18 -4.85 0.00", "N 0.04 -4.85 0.00", "N -6.30 -2.74 0.00", "N 2.15 -2.74 0.00", "Ti -2.07 -0.63 -0.18", "Ti -4.18 -2.74 -0.18", "Ti 0.04 -2.74 -0.18", "Ti -2.07 -4.85 -0.18", "Ti -4.18 1.49 -0.18", "Ti 0.04 1.49 -0.18", "Ti -6.30 -0.63 -0.18", "Ti 2.15 -0.63 -0.18", "N -2.07 -0.63 -2.16", "N -4.18 -2.74 -2.16", "N 0.04 -2.74 -2.16", "N -2.07 -4.85 -2.16", "N -4.18 1.49 -2.16", "N 0.04 1.49 -2.16", "N -6.30 -0.63 -2.16", "Ti -2.07 -2.74 -2.18", "Ti -4.18 -0.63 -2.18", "Ti 0.04 -0.63 -2.18", "Ti -2.07 1.49 -2.18", "Ti -4.18 -4.85 -2.18", "Ti 0.04 -4.85 -2.18", "Ti -6.30 -2.74 -2.18", "Ti -2.07 -0.63 -4.26", "Ti -4.18 -2.74 -4.26", "Ti 0.04 -2.74 -4.26", "N -2.07 -2.74 -4.28", "N -4.18 -0.63 -4.28", "N 0.04 -0.63 -4.28"]}, "run_times": ["r²SCAN relaxation in VASP, 2 runs (200 atoms): 3,911 to 8,617 s each on 32 vCPUs (AMD EPYC).", "single points of a free atom or molecule in VASP, in several spin states (r²SCAN) (1 atoms): 32 s on 16 vCPUs (AMD EPYC).", "a leg of a r²SCAN trajectory in VASP, 7 runs (201 atoms): 3,547 to 12,601 s each on 32 vCPUs (AMD EPYC, Intel Xeon).", "single points in VASP (r²SCAN, r²SCAN+rVV10, PBEsol, RPBE), 2 runs (200 to 201 atoms): 1,842 to 2,329 s each on 32 vCPUs (AMD EPYC).", "single points of a free atom or molecule in VASP, in several spin states (r²SCAN, r²SCAN+rVV10, PBEsol, RPBE) (1 atoms): 54 s on 16 vCPUs (AMD EPYC).", "r²SCAN single point in VASP, with Bader's charges by critic2 (200 atoms): 1,158 s on 32 vCPUs (AMD EPYC)."]}